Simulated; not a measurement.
{"formula": "Rb2LiGdF6", "space_group": "Fm-3m", "property": "magnetic ordering temperature, exchange couplings and magnons", "method": {"name": "r²SCAN fit to collinear orders' energies, with a classical Monte Carlo", "program": "The DFT code and UppASD 6.0.2", "known_error": "Our tests had too few crystals with such spins to give its error."}, "notes": ["These values belong to the calculated collinear order, which may well not be the real one, and another order would have others.", "The couplings are from the energies of collinear orders, with the relaxed crystal held. 10 runs were made, in cells of up to 40 atoms. The k-meshes have 16 to 36 points.", "The remaining notes are on the crystal's structure and ground state.", "The gap of a halide in r²SCAN is typically 25 to 35% too narrow, by our tests.", "r²SCAN can choose the wrong magnetic order, or give one to a crystal that really has none."], "caution": "The crystal's structure or ground state is in some doubt; see the notes after the results.", "values": {"curie_temperature_K": null}, "structure": {"cell": {"a": 8.593}, "sites": [["Rb", "8c", 0.25, 0.25, 0.25], ["Li", "4a", 0, 0, 0], ["Gd", "4b", 0.5, 0.5, 0.5], ["F", "24e", 0.243, 0, 0]], "relaxed_in": "r²SCAN", "starting_structure": "a guess, made by putting other elements into another crystal's structure, and relaxing or resizing it with learned potentials"}, "ground_state": {"method": "r²SCAN", "program": "dft", "energy_above_hull_meV_per_atom": 47, "magnetic_order": "ferromagnetic", "kind_of_order_is_decided_in_this_method": false}, "notes_on_the_results": {"notes": ["They are fitted to E = −Σ J e·e over pairs of unit vectors, so a positive J favours parallel spins. There are 2 couplings, out to 8.6 Å, which take in those of longer bonds. The fit misses the energies by 0.00 meV per spin, where those energies span 0.00 meV per spin. The spins are Gd 7.0 μB, by the orders' net moments.", "No coupling reaches 0.01 meV, so its spins are as good as free, and there are no values.", "The remaining notes are on the crystal's structure and ground state.", "The magnetic order is undecided, since the lowest states are too close to rank with confidence."]}, "run_times": {"this_property": ["r²SCAN single point, 6 runs (spin-polarised): from 19 s (20 atoms, 32 k-points) to 50 s (40 atoms, 16 k-points) on 4 vCPUs (Intel Xeon), summing to 3.5 min.", "r²SCAN single point, 4 runs (40 atoms, 16 k-points, spin-polarised): 9 to 36 s each on 16 vCPUs (Intel Xeon), summing to 71 s.", "Together these used 33 vCPU-minutes."]}}